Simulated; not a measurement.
{"formula": "Cs2TeAt6", "space_group": "Fm-3m", "property": "Bader charges", "method": {"name": "r²SCAN+rVV10, with Bader's analysis of the density", "program": "our DFT code", "known_error": "In our tests on over 100 crystals, our DFT code's and VASP's mean charges of an element differed by 0.01 e in the median, and by about 0.3 e at most, in perchlorates, where our DFT code's match a calculation with all the electrons."}, "notes": ["A Bader charge is not an oxidation state: in a salt it's usually smaller, and in an alloy it also counts how the atoms share the space.", "Our own script averages the atoms' charges, and gives any maximum of the density on a bond between two like atoms of a non-metal or metalloid to those atoms.", "The values leave out spin–orbit coupling.", "The remaining notes are on the crystal's structure and ground state.", "Nearly all the compounds of At from which the hull is built are copies of like elements' compounds, so a missing competing phase is likelier than usual.", "Spin–orbit coupling, left out unless a result names it, is strong in At. In our r²SCAN tests it raised four astatides' formation energies by 0.2 eV per At atom, lowered KAtF₄'s by as much, and narrowed the astatides' gaps by up to 0.9 eV.", "The ground state's two gaps alone don't show whether spin–orbit coupling has inverted the bands.", "Without spin–orbit coupling, a narrow gap in r²SCAN+rVV10 of a compound of Sb, Te, Hg or Tl can be too wide as well as too narrow.", "With spin–orbit coupling a gap in r²SCAN+rVV10 is usually too narrow, unless the bands are inverted, so it needn't be nearer the real one than the gap without."], "values": {"mean_charges_e": {"Cs": 0.82, "Te": 0.6, "At": -0.38}, "mean_basin_volumes_Å3": {"Cs": 41.7, "Te": 25.3, "At": 53.0}}, "structure": {"cell": {"a": 11.951}, "sites": [["Cs", "8c", 0.25, 0.25, 0.25], ["Te", "4a", 0, 0, 0], ["At", "24e", 0.255, 0, 0]], "relaxed_in": "r²SCAN+rVV10", "starting_structure": "a guess, made by putting other elements into another crystal's structure, with its cell estimated from like compounds, by learned potentials and a fit to DFT's volumes"}, "ground_state": {"method": "r²SCAN+rVV10", "program": "our DFT code", "energy_above_hull_meV_per_atom": 0, "magnetic_order": "none"}, "run_times": {"this_property": ["Our DFT code, r²SCAN+rVV10 single point with Bader charges (9 atoms, 5×5×5 k-mesh): 30 s on 4 vCPUs (Intel Xeon)."]}}